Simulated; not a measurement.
{"material": "Fm-3m ZrO₂(110) on Pca2₁ HfO₂(110)", "family": "junctions of semiconductors and insulators", "design": {"substrate": "HfO2 Pca2_1", "film": "ZrO2 Fm-3m", "fit": 1}, "method": "One abrupt interface between two stoichiometric slabs in vacuum, at 0 K, with the film strained to the substrate. Indices are on the axes of each space group's standard setting. Each crystal was relaxed beforehand in r²SCAN+rVV10 in VASP. The learned potential PET-MAD ranked its faces and endings, and with D3 chose the arrangement, and but for magnetic metals and some other magnets set the film's thinning and inner displacements and each slab's far face, which DFT holds as they are. r²SCAN+rVV10 in our DFT code (PAW, 480 eV, dipole correction) relaxed up to 6 Å on each side of the interface, and the same atoms of each slab alone, for up to three pairs of endings. The values are those of the pair with the highest work of separation less the cost of its two cuts, which is the potential's less what the bare slabs gain in DFT. Band edges are those of the unstrained bulk crystals in HSE06, plus any spin–orbit shift from r²SCAN in VASP, lined up by the atoms' potentials in each slab's middle, and followed to the interface along any field there.", "check_against_measurements": {"summary": "The valence offsets were compared with published measurements on 103 pairs, whatever face was measured, and the conduction offsets on 40, many of them derived from measured gaps. They were 0.91 and 0.93 eV off (root mean square). Half of the valence offsets were within 0.38 eV, but 19 missed by over 1 eV, and the worst by 3.9 eV. Sorted afterwards, those with a face that is said to be made neutral by a partly filled plane, or with a warning of a field, did no better than predicting no change, and those with a gap of over 6 eV were about 1.2 eV off. The work and the dipole are unchecked. About a fifth of the library was added after this comparison: most of its magnets, ordered alloys and semimetals, every crystal of over 24 atoms, and those with Pr, Nd or a noble gas.", "properties": {"valence offset": {"bar": "missed, with a mean error in a change of 0.92 eV, against a bar of 0.35 and 1.76 for predicting no change", "least_change_taken_as_resolved": "0.95 eV"}, "conduction offset": {"bar": "missed, with a mean error in a change of 0.70 eV, against a bar of 0.35 and 1.42 for predicting no change", "least_change_taken_as_resolved": "0.95 eV"}}}, "known_limit": "Our DFT code often warns that a k-mesh, which is shifted off Γ, lacks the crystal's symmetry. For 107 bulk crystals with that warning, the HSE06 gaps were within 0.1 eV of VASP's. Its effect on the slabs is untested.", "warnings": ["Nothing tests how far the two crystals would react in time, or whether this interface could be grown. Other faces, endings or oxygen contents can give very different values."], "substrate": {"formula": "HfO2", "space_group": "Pca2_1", "lattice_lengths_A": [5.223, 5.015, 5.037], "face": "(110)", "cells_in_the_ending": 1, "outer_planes_before_relaxing": "O, Hf₂O at 0.6 Å, O₂ at 0.9 Å, HfO₃ at 2.4 Å", "on_the_relaxed_bare_face": "each element's outermost atom lies at a depth of 0.0 Å for O and 0.7 Å for Hf", "hse06_gap_eV": 6.04, "r2scan_rvv10_gap_without_spin_orbit_coupling_eV": 4.95, "spin_orbit_coupling_included": true, "bare_ionisation_energy_eV": 7.17, "bare_electron_affinity_eV": 1.13}, "film": {"formula": "ZrO2", "space_group": "Fm-3m", "lattice_lengths_A": [5.081, 5.081, 5.081], "face": "(110)", "cells_in_the_ending": 1, "outer_planes_before_relaxing": "ZrO₂, ZrO₂ at 1.8 Å", "on_the_relaxed_bare_face": "each element's outermost atom lies at a depth of 0.0 Å for O and 0.3 Å for Zr", "note": "The lattice lengths are the unstrained crystal's, and the bare levels the strained film's.", "hse06_gap_eV": 5.0, "r2scan_rvv10_gap_without_spin_orbit_coupling_eV": 3.89, "spin_orbit_coupling_included": true, "bare_ionisation_energy_eV": 6.43, "bare_electron_affinity_eV": 1.43}, "fit": "2 cells of ZrO₂(110) on 1 of HfO₂(110), with [001] along [001], in 36.5 Å² and 126 atoms; the film is strained by +0.8% and −0.9% in the plane and −0.1% along its normal", "values": {"valence_offset_eV": 0.28, "conduction_offset_eV": -0.77, "work_of_separation_J_per_m2": 3.92, "shortest_distance_across_A": 2.11, "interface_dipole_eV": -0.47, "alignment": "straddling (type I), with the lower conduction edge in ZrO₂ and the higher valence edge in ZrO₂"}, "standard_errors": {"work_of_separation_J_per_m2": 0.08, "valence_offset_eV": 0.01, "conduction_offset_eV": 0.01, "interface_dipole_eV": 0.04, "shortest_distance_across_A": 0.05}, "definitions": {"valence_offset_eV": "The film's valence edge less the substrate's.", "conduction_offset_eV": "The film's conduction edge less the substrate's.", "work_of_separation_J_per_m2": "The energy to part the interface into two relaxed slabs, with the film still strained.", "shortest_distance_across_A": "The shortest distance between an atom of the substrate and one of the film.", "interface_dipole_eV": "How far joining raises the film's levels against the substrate's, from where a common vacuum level puts them.", "standard_errors": "Rough allowances for tied endings, a field in a slab, charge in r²SCAN's bands or a semimetal's gap on the k-mesh. They aren't statistical, and leave out the method's own error."}, "search": ["the learned potential PET-MAD, with D3's dispersion, relaxed 32 placings of 2 pairs of endings, and has a work of separation of 3.95 J/m² for this one", "HfO₂ ends, before relaxing and in one cell of its face, in O, Hf₂O at 0.6 Å, O₂ at 0.9 Å, HfO₃ at 2.4 Å", "ZrO₂ ends, before relaxing and in one cell of its face, in ZrO₂, ZrO₂ at 1.8 Å"], "other_endings": ["in the same DFT with HfO₂ ending in HfO₃, Hf at 0.4 Å, O at 0.9 Å, O at 1.3 Å, which ranks 0.02 J/m² behind: valence offset +0.29 eV, conduction offset −0.76 eV, dipole −0.39 eV and work of separation 3.77 J/m², with a bare ionisation energy of 7.11 eV for HfO₂ and O–Hf nearest across (its joined cell's furthest atom, of O, moved 0.74 Å)", "another pair of endings ties with the first, in this ranking or in the potential's alone, so its values could have come first"], "bonding": "shortest distance across 2.11 Å (O–Hf, the film's atom first); contacts within 1.17 times their covalent radii and 0.7 Å of both atoms' shortest: O–Hf 11.0 per nm² at 2.11–2.24 Å, Zr–O 11.0 per nm² at 2.14–2.27 Å", "structure": {"cell_A": [[5.037, 0.0, 0.0], [0.0, 7.24, 0.0], [0.0, 0.0, 50.4]], "symbols": "O Hf Hf O O O O O O Hf Hf O O Hf Hf O O O O O O Hf Hf O O Hf Hf O O O O O O Hf Hf O O Hf Hf O O O O O O Hf Hf O O Hf Hf O O O O O O Hf Hf O Zr O O Zr O O Zr O O Zr O O Zr O O Zr O O Zr O O Zr O O Zr O O Zr O O Zr O O Zr O O Zr O O Zr O O Zr O O Zr O O Zr O O Zr O O Zr O O Zr O O Zr O O Zr O O", "substrate_atoms": 60, "positions_from_the_learned_potential_A": [[2.79, 5.45, 6.7], [2.34, 3.59, 7.47], [2.59, 7.22, 7.64], [1.35, 1.65, 7.59], [0.57, 4.34, 7.75], [3.8, 1.6, 7.59], [1.24, 6.78, 9.09], [3.14, 4.02, 9.18], [3.78, 6.71, 9.24], [0.01, 1.33, 9.21], [0.0, 5.0, 9.53], [0.66, 3.06, 10.05], [3.19, 1.6, 10.41], [2.49, 6.93, 10.99], [2.51, 3.37, 11.12], [1.27, 5.21, 11.24], [0.69, 0.7, 11.3], [3.78, 5.07, 11.35], [1.26, 3.04, 12.76], [3.21, 0.19, 12.79], [3.78, 2.92, 12.87], [0.0, 4.74, 13.01], [0.0, 1.25, 13.14], [0.69, 6.54, 13.65], [3.21, 5.05, 14.08], [2.52, 3.11, 14.59], [2.52, 6.85, 14.71], [1.26, 1.43, 14.86], [0.69, 4.16, 14.93], [3.78, 1.32, 14.97], [1.26, 6.51, 16.38], [3.21, 3.67, 16.41], [3.78, 6.39, 16.49], [0.0, 0.98, 16.63], [0.0, 4.72, 16.76], [0.69, 2.78, 17.27], [3.21, 1.28, 17.7], [2.52, 6.58, 18.2], [2.52, 3.08, 18.33], [1.26, 4.91, 18.48], [0.69, 0.39, 18.55], [3.78, 4.79, 18.59], [1.26, 2.75, 20.0], [3.22, 7.13, 20.03], [3.78, 2.63, 20.12], [0.0, 4.45, 20.26], [0.0, 0.95, 20.38], [0.71, 6.25, 20.87], [3.24, 4.76, 21.35], [2.52, 2.82, 21.84], [2.52, 6.56, 21.96], [1.26, 1.14, 22.09], [0.72, 3.89, 22.18], [3.78, 1.01, 22.23], [1.25, 6.23, 23.61], [3.24, 3.34, 23.67], [3.78, 6.11, 23.77], [0.02, 0.69, 23.88], [5.04, 4.41, 24.0], [0.73, 2.49, 24.49], [2.48, 6.15, 43.44], [3.71, 0.72, 43.69], [1.28, 0.72, 43.7], [5.0, 0.72, 42.04], [1.2, 6.15, 41.87], [3.74, 6.15, 41.86], [2.49, 6.16, 40.0], [3.77, 0.72, 40.08], [1.26, 0.72, 40.07], [5.01, 0.72, 38.29], [1.23, 6.15, 38.29], [3.75, 6.15, 38.29], [2.49, 6.15, 36.49], [3.75, 0.72, 36.49], [1.23, 0.72, 36.49], [5.01, 0.72, 34.7], [1.23, 6.15, 34.7], [3.75, 6.15, 34.7], [2.49, 6.15, 32.9], [3.75, 0.72, 32.9], [1.23, 0.72, 32.9], [5.01, 0.72, 31.11], [1.23, 6.15, 31.11], [3.75, 6.15, 31.11], [2.45, 6.17, 29.29], [3.77, 0.69, 29.4], [1.26, 0.84, 29.28], [5.0, 0.71, 27.61], [0.79, 6.07, 27.98], [3.31, 6.61, 27.35], [2.53, 6.28, 25.49], [3.34, 1.0, 25.1], [0.8, 0.22, 25.79], [2.48, 2.53, 43.44], [3.71, 4.34, 43.69], [1.28, 4.34, 43.7], [5.0, 4.34, 42.04], [1.2, 2.53, 41.87], [3.74, 2.53, 41.86], [2.49, 2.54, 40.0], [3.77, 4.34, 40.08], [1.26, 4.34, 40.07], [5.01, 4.34, 38.29], [1.23, 2.53, 38.29], [3.75, 2.53, 38.29], [2.49, 2.53, 36.49], [3.75, 4.34, 36.49], [1.23, 4.34, 36.49], [5.01, 4.34, 34.7], [1.23, 2.53, 34.7], [3.75, 2.53, 34.7], [2.49, 2.53, 32.9], [3.75, 4.34, 32.9], [1.23, 4.34, 32.9], [5.01, 4.34, 31.11], [1.23, 2.53, 31.11], [3.75, 2.53, 31.11], [2.52, 2.53, 29.33], [3.78, 4.43, 29.2], [1.31, 4.21, 29.37], [0.03, 4.25, 27.54], [1.2, 2.55, 27.36], [3.7, 2.44, 27.49], [2.51, 2.78, 25.65], [3.79, 4.45, 25.86], [1.26, 4.63, 25.69]], "relaxed_positions_A": [[2.79, 5.45, 6.7], [2.34, 3.59, 7.47], [2.59, 7.22, 7.64], [1.35, 1.65, 7.59], [0.57, 4.34, 7.75], [3.8, 1.6, 7.59], [1.24, 6.78, 9.09], [3.14, 4.02, 9.18], [3.78, 6.71, 9.24], [0.01, 1.33, 9.21], [0.0, 5.0, 9.53], [0.66, 3.06, 10.05], [3.19, 1.6, 10.41], [2.49, 6.93, 10.99], [2.51, 3.37, 11.12], [1.27, 5.21, 11.24], [0.69, 0.7, 11.3], [3.78, 5.07, 11.35], [1.26, 3.04, 12.76], [3.21, 0.19, 12.79], [3.78, 2.92, 12.87], [0.0, 4.74, 13.01], [0.0, 1.25, 13.14], [0.69, 6.54, 13.65], [3.21, 5.05, 14.08], [2.52, 3.11, 14.59], [2.52, 6.85, 14.71], [1.26, 1.43, 14.86], [0.69, 4.16, 14.93], [3.78, 1.32, 14.97], [1.26, 6.51, 16.38], [3.21, 3.67, 16.41], [3.78, 6.39, 16.49], [0.0, 0.98, 16.63], [0.0, 4.72, 16.76], [0.69, 2.78, 17.27], [3.21, 1.28, 17.7], [2.52, 6.58, 18.2], [2.52, 3.08, 18.33], [1.26, 4.91, 18.48], [0.69, 0.39, 18.55], [3.78, 4.79, 18.59], [1.26, 2.74, 19.99], [3.21, 7.14, 20.03], [3.78, 2.62, 20.11], [0.01, 4.45, 20.25], [0.0, 0.95, 20.38], [0.7, 6.25, 20.88], [3.22, 4.76, 21.33], [2.53, 2.81, 21.84], [2.52, 6.55, 21.96], [1.26, 1.14, 22.09], [0.7, 3.87, 22.17], [3.77, 1.02, 22.23], [1.26, 6.22, 23.61], [3.22, 3.35, 23.66], [3.78, 6.1, 23.75], [0.02, 0.68, 23.87], [5.04, 4.41, 24.0], [0.72, 2.49, 24.49], [2.47, 6.15, 43.44], [3.7, 0.72, 43.69], [1.27, 0.72, 43.7], [4.99, 0.72, 42.04], [1.19, 6.15, 41.87], [3.73, 6.15, 41.86], [2.48, 6.15, 40.0], [3.76, 0.72, 40.08], [1.25, 0.72, 40.07], [5.0, 0.72, 38.29], [1.22, 6.15, 38.29], [3.74, 6.15, 38.29], [2.48, 6.15, 36.5], [3.74, 0.72, 36.5], [1.22, 0.72, 36.49], [5.0, 0.72, 34.7], [1.22, 6.15, 34.7], [3.74, 6.15, 34.7], [2.48, 6.15, 32.91], [3.74, 0.72, 32.91], [1.22, 0.72, 32.91], [5.0, 0.72, 31.11], [1.22, 6.15, 31.11], [3.74, 6.15, 31.11], [2.44, 6.17, 29.29], [3.77, 0.68, 29.4], [1.26, 0.83, 29.28], [4.99, 0.7, 27.6], [0.78, 6.07, 27.97], [3.29, 6.61, 27.34], [2.53, 6.28, 25.48], [3.33, 0.99, 25.08], [0.79, 0.2, 25.78], [2.47, 2.53, 43.44], [3.7, 4.34, 43.69], [1.27, 4.34, 43.7], [4.99, 4.34, 42.04], [1.19, 2.53, 41.87], [3.73, 2.53, 41.86], [2.48, 2.53, 40.0], [3.76, 4.34, 40.08], [1.25, 4.34, 40.07], [5.0, 4.34, 38.29], [1.22, 2.53, 38.29], [3.74, 2.53, 38.29], [2.48, 2.53, 36.5], [3.74, 4.34, 36.5], [1.22, 4.34, 36.49], [5.0, 4.34, 34.7], [1.22, 2.53, 34.7], [3.74, 2.53, 34.7], [2.48, 2.53, 32.91], [3.74, 4.34, 32.91], [1.22, 4.34, 32.91], [5.0, 4.34, 31.11], [1.22, 2.53, 31.11], [3.74, 2.53, 31.11], [2.52, 2.52, 29.33], [3.78, 4.42, 29.2], [1.3, 4.2, 29.37], [0.02, 4.23, 27.53], [1.2, 2.54, 27.35], [3.7, 2.44, 27.48], [2.5, 2.77, 25.64], [3.79, 4.45, 25.85], [1.26, 4.62, 25.69]], "largest_force_eV_per_A": 0.012}, "run_times": ["structure search with the learned potential PET-MAD and D3 (126 atoms): 390 s on 16 vCPUs (AMD EPYC).", "r²SCAN+rVV10 potentials and edges of a bulk crystal in our DFT code, 2 runs (3 to 12 atoms): 3 to 10 s each on 16 vCPUs (AMD EPYC, Intel Xeon).", "HSE06 band edges of a bulk crystal in our DFT code, 2 runs (3 to 12 atoms): 7 to 11 s each on 16 vCPUs (AMD EPYC, Intel Xeon).", "r²SCAN+rVV10 relaxation of a slab in our DFT code, 5 runs (60 to 126 atoms): 35 to 381 s each on 16 vCPUs (AMD EPYC).", "r²SCAN+rVV10 single point of a slab in our DFT code, 5 runs (60 to 126 atoms): 36 to 187 s each on 16 vCPUs (AMD EPYC, Intel Xeon)."]}